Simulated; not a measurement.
{"material": "P6₃mc CdSe(11-20) on Pm-3m Ca₃BiN(110)", "family": "junctions of semiconductors and insulators", "design": {"substrate": "Ca3BiN", "film": "CdSe", "fit": 1}, "method": "One abrupt interface between two stoichiometric slabs in vacuum, at 0 K, with the film strained to the substrate. Indices are on the axes of each space group's standard setting. Each crystal was relaxed beforehand in r²SCAN+rVV10 in VASP. The learned potential PET-MAD ranked its faces and endings, and with D3 chose the arrangement, and but for magnetic metals and some other magnets set the film's thinning and inner displacements and each slab's far face, which DFT holds as they are. r²SCAN+rVV10 in our DFT code (PAW, 480 eV, dipole correction) relaxed up to 6 Å on each side of the interface, and the same atoms of each slab alone, for up to three pairs of endings. The values are those of the pair with the highest work of separation less the cost of its two cuts, which is the potential's less what the bare slabs gain in DFT. Band edges are those of the unstrained bulk crystals in HSE06, plus any spin–orbit shift, lined up by the atoms' potentials in each slab's middle, and followed to the interface along any field there. The spin–orbit shifts of Ca₃BiN are HSE06's own, on that build. They're how far the whole zone's edges move, against the mean potential, when the coupling is turned on. The spin–orbit shifts of CdSe are from r²SCAN in VASP.", "check_against_measurements": {"summary": "The valence offsets were compared with published measurements on 103 pairs, whatever face was measured, and the conduction offsets on 40, many of them derived from measured gaps. They were 0.91 and 0.93 eV off (root mean square). Half of the valence offsets were within 0.38 eV, but 19 missed by over 1 eV, and the worst by 3.9 eV. Sorted afterwards, those with a face that is said to be made neutral by a partly filled plane, or with a warning of a field, did no better than predicting no change, and those with a gap of over 6 eV were about 1.2 eV off. The work and the dipole are unchecked. About a fifth of the library was added after this comparison: most of its magnets, ordered alloys and semimetals, every crystal of over 24 atoms, and those with Pr, Nd or a noble gas.", "properties": {"valence offset": {"bar": "missed, with a mean error in a change of 0.92 eV, against a bar of 0.35 and 1.76 for predicting no change", "least_change_taken_as_resolved": "0.95 eV"}, "conduction offset": {"bar": "missed, with a mean error in a change of 0.70 eV, against a bar of 0.35 and 1.42 for predicting no change", "least_change_taken_as_resolved": "0.95 eV"}}}, "warnings": ["Nothing tests how far the two crystals would react in time, or whether this interface could be grown. Other faces, endings or oxygen contents can give very different values."], "caution": "Some of these results are doubtful; see the notes after them.", "substrate": {"formula": "Ca3BiN", "space_group": "Pm-3m", "lattice_lengths_A": [4.877, 4.877, 4.877], "face": "(110)", "cells_in_the_ending": 1, "outer_planes_before_relaxing": "Ca, CaBiN at 1.7 Å (the cut goes through a plane of Ca₂, and leaves it partly filled, with Ca)", "on_the_relaxed_bare_face": "each element's outermost atom lies at a depth of 0.0 Å for Ca, 1.3 Å for Bi and 1.4 Å for N", "hse06_gap_eV": 0.6, "r2scan_rvv10_gap_without_spin_orbit_coupling_eV": 0.7, "spin_orbit_coupling_included": true, "bare_ionisation_energy_eV": 1.75, "bare_electron_affinity_eV": 1.14}, "film": {"formula": "CdSe", "space_group": "P6_3mc", "lattice_lengths_A": [4.328, 4.328, 7.049], "face": "(11-20)", "cells_in_the_ending": 1, "outer_planes_before_relaxing": "Cd₂Se₂, Cd₂Se₂ at 2.2 Å", "on_the_relaxed_bare_face": "each element's outermost atom lies at a depth of 0.0 Å for Se and 0.7 Å for Cd", "note": "The lattice lengths are the unstrained crystal's, and the bare levels the strained film's.", "hse06_gap_eV": 1.46, "r2scan_rvv10_gap_without_spin_orbit_coupling_eV": 1.08, "spin_orbit_coupling_included": true, "bare_ionisation_energy_eV": 6.07, "bare_electron_affinity_eV": 4.62}, "fit": "2 cells of CdSe(11-20) on 3 of Ca₃BiN(110), with [0001] along [1-10], in 100.9 Å² and 193 atoms; the film is strained by −2.1% and −2.4% in the plane and +2.7% along its normal", "values": {"valence_offset_eV": null, "conduction_offset_eV": null, "work_of_separation_J_per_m2": 0.91, "shortest_distance_across_A": 2.2, "interface_dipole_eV": null, "alignment": null}, "standard_errors": {"valence_offset_eV": null, "conduction_offset_eV": null, "interface_dipole_eV": null}, "definitions": {"valence_offset_eV": "The film's valence edge less the substrate's.", "conduction_offset_eV": "The film's conduction edge less the substrate's.", "work_of_separation_J_per_m2": "The energy to part the interface into two relaxed slabs, with the film still strained.", "shortest_distance_across_A": "The shortest distance between an atom of the substrate and one of the film.", "interface_dipole_eV": "How far joining raises the film's levels against the substrate's, from where a common vacuum level puts them.", "standard_errors": "Rough allowances for tied endings, a field in a slab, charge in r²SCAN's bands or a semimetal's gap on the k-mesh. They aren't statistical, and leave out the method's own error."}, "search": ["the learned potential PET-MAD, with D3's dispersion, relaxed 32 placings, and has a work of separation of 0.99 J/m² for this one", "Ca₃BiN ends, before relaxing and in one cell of its face, in Ca, CaBiN at 1.7 Å (the cut goes through a plane of Ca₂, and leaves it partly filled, with Ca)", "CdSe ends, before relaxing and in one cell of its face, in Cd₂Se₂, Cd₂Se₂ at 2.2 Å"], "other_endings": [], "bonding": "shortest distance across 2.20 Å (Cd–N, the film's atom first); contacts within 1.17 times their covalent radii and 0.7 Å of both atoms' shortest: Cd–N 1.0 per nm² at 2.20 Å, Se–Ca 8.9 per nm² at 2.86–3.37 Å, Cd–Bi 2.0 per nm² at 2.94–2.99 Å, Cd–Ca 4.0 per nm² at 3.19–3.57 Å", "structure": {"cell_A": [[0.0, 6.897, 0.0], [-14.631, 0.0, 0.0], [0.0, 0.0, 60.48]], "symbols": "Ca Ca Bi N Ca Ca Ca Bi N Ca Ca Ca Bi N Ca Ca Ca Bi N Ca Ca Ca Bi N Ca Ca Ca Bi N Ca Ca Ca Bi N Ca Ca Ca Bi N Ca Ca Ca Bi N Ca Ca Ca Bi N Ca Ca Ca Bi N Ca Ca Ca Bi N Ca Ca Ca Bi N Ca Ca Ca Bi N Ca Ca Ca Bi N Ca Ca Ca Bi N Ca Ca Ca Bi N Ca Ca Ca Bi N Ca Ca Ca Bi N Ca Ca Ca Bi N Ca Ca Ca Bi N Ca Cd Cd Se Se Cd Cd Se Se Cd Cd Se Se Cd Cd Se Se Cd Cd Se Se Cd Cd Se Se Cd Cd Se Se Cd Cd Se Se Cd Cd Se Se Cd Cd Se Se Cd Cd Se Se Cd Cd Se Se Cd Cd Se Se Cd Cd Se Se Cd Cd Se Se Cd Cd Se Se Cd Cd Se Se Cd Cd Se Se Cd Cd Se Se Cd Cd Se Se Cd Cd Se Se Cd Cd Se Se", "substrate_atoms": 105, "positions_from_the_learned_potential_A": [[-7.32, 5.34, 6.58], [-9.75, 3.28, 7.9], [-9.76, 6.81, 7.94], [-7.32, 3.6, 7.94], [-7.31, 1.62, 9.47], [-7.31, 5.09, 9.77], [-9.75, 0.01, 11.36], [-9.76, 3.4, 11.37], [-7.32, 0.01, 11.37], [-7.32, 5.17, 13.06], [-7.32, 1.72, 13.06], [-9.75, 3.45, 14.79], [-9.75, 0.0, 14.79], [-7.32, 3.45, 14.79], [-7.32, 1.72, 16.51], [-7.32, 5.17, 16.51], [-9.75, 0.0, 18.24], [-9.75, 3.45, 18.24], [-7.32, 0.0, 18.24], [-7.32, 5.17, 19.96], [-7.32, 1.72, 19.96], [-9.75, 3.45, 21.69], [-9.75, 0.0, 21.69], [-7.32, 3.45, 21.69], [-7.32, 1.72, 23.41], [-7.32, 5.17, 23.41], [-9.74, 6.89, 25.14], [-9.77, 3.46, 25.14], [-7.35, 0.0, 25.05], [-7.24, 5.07, 26.72], [-7.3, 1.63, 26.95], [-9.53, 3.32, 28.8], [-9.73, 6.89, 28.54], [-7.18, 3.55, 28.47], [-7.05, 5.15, 30.04], [-2.44, 5.34, 6.58], [-4.88, 3.28, 7.9], [-4.88, 6.81, 7.94], [-2.44, 3.6, 7.94], [-2.44, 1.62, 9.47], [-2.44, 5.09, 9.77], [-4.88, 0.01, 11.36], [-4.88, 3.4, 11.37], [-2.44, 0.01, 11.37], [-2.44, 5.17, 13.06], [-2.44, 1.72, 13.06], [-4.88, 3.45, 14.79], [-4.88, 0.0, 14.79], [-2.44, 3.45, 14.79], [-2.44, 1.72, 16.51], [-2.44, 5.17, 16.51], [-4.88, 0.0, 18.24], [-4.88, 3.45, 18.24], [-2.44, 0.0, 18.24], [-2.44, 5.17, 19.96], [-2.44, 1.72, 19.96], [-4.88, 3.45, 21.69], [-4.88, 0.0, 21.69], [-2.44, 3.45, 21.69], [-2.44, 1.72, 23.41], [-2.44, 5.17, 23.41], [-4.89, 0.03, 25.06], [-4.88, 3.39, 25.03], [-2.41, 0.01, 25.08], [-2.57, 5.06, 26.67], [-2.44, 1.65, 26.95], [-4.84, 3.04, 28.65], [-4.94, 6.72, 28.23], [-2.52, 3.6, 28.44], [-2.7, 5.37, 29.9], [-12.2, 5.34, 6.58], [-14.63, 3.28, 7.9], [-0.0, 6.81, 7.94], [-12.2, 3.6, 7.94], [-12.19, 1.62, 9.47], [-12.19, 5.09, 9.77], [-14.63, 0.01, 11.36], [-0.0, 3.4, 11.37], [-12.19, 0.01, 11.37], [-12.19, 5.17, 13.06], [-12.19, 1.72, 13.06], [0.0, 3.45, 14.79], [0.0, 0.0, 14.79], [-12.19, 3.45, 14.79], [-12.19, 1.72, 16.51], [-12.19, 5.17, 16.51], [0.0, 0.0, 18.24], [0.0, 3.45, 18.24], [-12.19, 0.0, 18.24], [-12.19, 5.17, 19.96], [-12.19, 1.72, 19.96], [0.0, 3.45, 21.69], [0.0, 0.0, 21.69], [-12.19, 3.45, 21.69], [-12.19, 1.72, 23.41], [-12.19, 5.17, 23.41], [-14.63, 6.89, 25.13], [-14.62, 3.46, 25.15], [-12.21, 0.03, 25.19], [-12.17, 5.21, 27.08], [-12.18, 1.84, 26.76], [-0.2, 3.41, 28.82], [-0.0, 0.05, 28.64], [-12.21, 3.51, 28.76], [-12.08, 4.82, 30.84], [-1.95, 6.52, 53.2], [-3.5, 3.07, 53.19], [-1.28, 4.15, 53.9], [-4.17, 0.7, 53.89], [-5.18, 0.0, 51.59], [-0.27, 3.45, 51.59], [-5.07, 4.24, 51.46], [-0.38, 0.79, 51.46], [-1.52, 6.87, 49.24], [-3.92, 3.42, 49.24], [-1.42, 4.24, 49.32], [-4.02, 0.79, 49.32], [-5.15, 6.89, 47.06], [-0.3, 3.45, 47.07], [-5.12, 4.26, 47.06], [-0.33, 0.81, 47.06], [-1.49, 6.89, 44.84], [-3.96, 3.45, 44.84], [-1.46, 4.26, 44.84], [-3.99, 0.81, 44.84], [-5.15, 6.89, 42.62], [-0.3, 3.45, 42.62], [-5.12, 4.26, 42.62], [-0.33, 0.81, 42.62], [-1.49, 6.89, 40.4], [-3.96, 3.45, 40.4], [-1.46, 4.26, 40.4], [-3.99, 0.81, 40.4], [-5.15, 6.89, 38.18], [-0.3, 3.45, 38.18], [-5.12, 4.26, 38.18], [-0.33, 0.81, 38.18], [-1.71, 6.88, 36.12], [-4.2, 3.5, 35.87], [-1.63, 4.25, 35.99], [-4.16, 0.85, 35.87], [-4.91, 0.02, 33.49], [-14.52, 3.45, 34.22], [-5.08, 4.25, 33.37], [-0.34, 0.86, 34.03], [-0.66, 0.36, 31.49], [-2.8, 3.12, 32.65], [-0.68, 4.34, 31.69], [-3.45, 0.93, 31.51], [-9.26, 6.52, 53.2], [-10.81, 3.07, 53.19], [-8.6, 4.15, 53.9], [-11.48, 0.7, 53.89], [-12.49, 0.0, 51.59], [-7.58, 3.45, 51.59], [-12.38, 4.24, 51.46], [-7.7, 0.79, 51.46], [-8.84, 6.87, 49.24], [-11.23, 3.42, 49.24], [-8.74, 4.24, 49.32], [-11.34, 0.79, 49.32], [-12.46, 6.89, 47.06], [-7.62, 3.45, 47.07], [-12.44, 4.26, 47.06], [-7.64, 0.81, 47.06], [-8.8, 6.89, 44.84], [-11.28, 3.45, 44.84], [-8.78, 4.26, 44.84], [-11.3, 0.81, 44.84], [-12.46, 6.89, 42.62], [-7.62, 3.45, 42.62], [-12.44, 4.26, 42.62], [-7.64, 0.81, 42.62], [-8.8, 6.89, 40.4], [-11.28, 3.45, 40.4], [-8.78, 4.26, 40.4], [-11.3, 0.81, 40.4], [-12.46, 6.89, 38.18], [-7.62, 3.45, 38.18], [-12.44, 4.26, 38.18], [-7.64, 0.81, 38.18], [-8.56, 6.89, 35.83], [-11.06, 3.48, 36.08], [-8.55, 4.26, 35.86], [-11.05, 0.85, 36.15], [-12.61, 6.69, 34.39], [-7.75, 3.29, 33.55], [-12.14, 4.2, 33.82], [-7.53, 0.67, 33.43], [-9.31, 0.11, 31.52], [-12.21, 1.53, 29.71], [-9.24, 4.21, 31.59], [-11.74, 0.76, 32.08]], "relaxed_positions_A": [[-7.32, 5.34, 6.58], [-9.75, 3.28, 7.9], [-9.76, 6.81, 7.94], [-7.32, 3.6, 7.94], [-7.31, 1.62, 9.47], [-7.31, 5.09, 9.77], [-9.75, 0.01, 11.36], [-9.76, 3.4, 11.37], [-7.32, 0.01, 11.37], [-7.32, 5.17, 13.06], [-7.32, 1.72, 13.06], [-9.75, 3.45, 14.79], [-9.75, 0.0, 14.79], [-7.32, 3.45, 14.79], [-7.32, 1.72, 16.51], [-7.32, 5.17, 16.51], [-9.75, 0.0, 18.24], [-9.75, 3.45, 18.24], [-7.32, 0.0, 18.24], [-7.32, 5.17, 19.96], [-7.32, 1.72, 19.96], [-9.75, 3.45, 21.69], [-9.75, 0.0, 21.69], [-7.32, 3.45, 21.69], [-7.32, 1.72, 23.41], [-7.32, 5.17, 23.41], [-9.74, 6.89, 25.13], [-9.77, 3.45, 25.16], [-7.34, 0.0, 25.08], [-7.24, 5.08, 26.72], [-7.31, 1.64, 26.95], [-9.54, 3.33, 28.8], [-9.7, 6.89, 28.57], [-7.21, 3.56, 28.46], [-7.07, 5.15, 30.04], [-2.44, 5.34, 6.58], [-4.88, 3.28, 7.9], [-4.88, 6.81, 7.94], [-2.44, 3.6, 7.94], [-2.44, 1.62, 9.47], [-2.44, 5.09, 9.77], [-4.88, 0.01, 11.36], [-4.88, 3.4, 11.37], [-2.44, 0.01, 11.37], [-2.44, 5.17, 13.06], [-2.44, 1.72, 13.06], [-4.88, 3.45, 14.79], [-4.88, 0.0, 14.79], [-2.44, 3.45, 14.79], [-2.44, 1.72, 16.51], [-2.44, 5.17, 16.51], [-4.88, 0.0, 18.24], [-4.88, 3.45, 18.24], [-2.44, 0.0, 18.24], [-2.44, 5.17, 19.96], [-2.44, 1.72, 19.96], [-4.88, 3.45, 21.69], [-4.88, 0.0, 21.69], [-2.44, 3.45, 21.69], [-2.44, 1.72, 23.41], [-2.44, 5.17, 23.41], [-4.89, 0.02, 25.07], [-4.88, 3.39, 25.05], [-2.4, 0.01, 25.1], [-2.56, 5.07, 26.69], [-2.44, 1.65, 26.95], [-4.86, 3.09, 28.59], [-4.93, 6.74, 28.3], [-2.52, 3.6, 28.45], [-2.71, 5.31, 29.93], [-12.2, 5.34, 6.58], [-14.63, 3.28, 7.9], [-0.0, 6.81, 7.94], [-12.2, 3.6, 7.94], [-12.19, 1.62, 9.47], [-12.19, 5.09, 9.77], [-14.63, 0.01, 11.36], [-0.0, 3.4, 11.37], [-12.19, 0.01, 11.37], [-12.19, 5.17, 13.06], [-12.19, 1.72, 13.06], [0.0, 3.45, 14.79], [0.0, 0.0, 14.79], [-12.19, 3.45, 14.79], [-12.19, 1.72, 16.51], [-12.19, 5.17, 16.51], [0.0, 0.0, 18.24], [0.0, 3.45, 18.24], [-12.19, 0.0, 18.24], [-12.19, 5.17, 19.96], [-12.19, 1.72, 19.96], [0.0, 3.45, 21.69], [0.0, 0.0, 21.69], [-12.19, 3.45, 21.69], [-12.19, 1.72, 23.41], [-12.19, 5.17, 23.41], [-14.64, 6.89, 25.12], [-14.61, 3.46, 25.18], [-12.2, 0.03, 25.22], [-12.17, 5.21, 27.06], [-12.18, 1.83, 26.75], [-0.19, 3.4, 28.81], [-0.01, 0.02, 28.66], [-12.2, 3.52, 28.78], [-12.1, 4.84, 30.79], [-1.94, 6.49, 53.23], [-3.49, 3.04, 53.23], [-1.27, 4.12, 53.93], [-4.16, 0.67, 53.93], [-5.17, -0.03, 51.62], [-0.26, 3.42, 51.63], [-5.06, 4.21, 51.5], [-0.37, 0.76, 51.5], [-1.51, 6.84, 49.27], [-3.91, 3.39, 49.27], [-1.41, 4.21, 49.35], [-4.01, 0.76, 49.35], [-5.13, 6.87, 47.1], [-0.29, 3.42, 47.1], [-5.11, 4.23, 47.1], [-0.32, 0.79, 47.1], [-1.48, 6.87, 44.88], [-3.95, 3.42, 44.88], [-1.45, 4.23, 44.88], [-3.97, 0.79, 44.88], [-5.13, 6.87, 42.66], [-0.29, 3.42, 42.66], [-5.11, 4.23, 42.66], [-0.32, 0.79, 42.66], [-1.48, 6.87, 40.44], [-3.95, 3.42, 40.44], [-1.45, 4.23, 40.44], [-3.97, 0.79, 40.44], [-5.13, 6.87, 38.21], [-0.29, 3.42, 38.22], [-5.11, 4.23, 38.21], [-0.32, 0.79, 38.21], [-1.71, 6.89, 36.12], [-4.16, 3.48, 35.89], [-1.61, 4.26, 36.06], [-4.18, 0.83, 35.92], [-4.93, -0.0, 33.51], [-14.53, 3.48, 34.23], [-5.05, 4.22, 33.44], [-0.35, 0.88, 34.06], [-0.7, 0.33, 31.5], [-2.77, 3.05, 32.66], [-0.66, 4.34, 31.72], [-3.5, 0.89, 31.52], [-9.25, 6.49, 53.23], [-10.8, 3.04, 53.23], [-8.58, 4.12, 53.93], [-11.47, 0.67, 53.93], [-12.48, -0.03, 51.62], [-7.57, 3.42, 51.63], [-12.37, 4.21, 51.5], [-7.69, 0.76, 51.5], [-8.83, 6.84, 49.27], [-11.22, 3.39, 49.27], [-8.73, 4.21, 49.35], [-11.33, 0.76, 49.35], [-12.45, 6.87, 47.1], [-7.61, 3.42, 47.1], [-12.42, 4.23, 47.1], [-7.63, 0.79, 47.1], [-8.79, 6.87, 44.88], [-11.26, 3.42, 44.88], [-8.77, 4.23, 44.88], [-11.29, 0.79, 44.88], [-12.45, 6.87, 42.66], [-7.61, 3.42, 42.66], [-12.42, 4.23, 42.66], [-7.63, 0.79, 42.66], [-8.79, 6.87, 40.44], [-11.26, 3.42, 40.44], [-8.77, 4.23, 40.44], [-11.29, 0.79, 40.44], [-12.45, 6.87, 38.21], [-7.61, 3.42, 38.22], [-12.42, 4.23, 38.21], [-7.63, 0.79, 38.21], [-8.56, 6.87, 35.84], [-11.04, 3.47, 36.08], [-8.52, 4.23, 35.9], [-11.04, 0.84, 36.2], [-12.6, 6.72, 34.4], [-7.7, 3.3, 33.55], [-12.14, 4.22, 33.86], [-7.54, 0.67, 33.47], [-9.33, 0.08, 31.54], [-12.21, 1.53, 29.7], [-9.24, 4.21, 31.64], [-11.74, 0.79, 32.11]], "largest_force_eV_per_A": 0.043}, "notes_on_the_results": {"warnings": ["Ca₃BiN's bare levels, and so the dipole, are those of its partly filled plane, and may be far from a real surface's. So may the line-up, where the crystals hardly bond.", "The joined cell has rearranged, moving an atom of Cd in CdSe by 2.8 Å, and another search could end elsewhere.", "The crystals have begun to react or mix, and the values include that. These atoms have lost at least half of their shortest bonds to their own crystal, and are bonded to the other: 1 Cd of CdSe (from Se to N).", "The comparison with measurements had no search of the whole zone, and took every spin–orbit shift from r²SCAN, so it doesn't test how the edges of Ca₃BiN are found here."], "why_null": "Values of valence_offset_eV, conduction_offset_eV, interface_dipole_eV and alignment that aren't known to be sound are left out."}, "run_times": ["structure search with the learned potential PET-MAD and D3 (193 atoms): 460 s on 16 vCPUs (AMD EPYC).", "r²SCAN+rVV10 potentials and edges of a bulk crystal in our DFT code, 2 runs (4 to 5 atoms): 5 to 6 s each on 16 vCPUs (AMD EPYC).", "HSE06 band edges of a bulk crystal in our DFT code, 2 runs (4 to 5 atoms): 7 to 26 s each on 16 vCPUs (AMD EPYC, Intel Xeon).", "r²SCAN+rVV10 relaxation of a slab in our DFT code, 3 runs (88 to 193 atoms): 59 to 1,359 s each on 16 vCPUs (AMD EPYC).", "r²SCAN+rVV10 single point of a slab in our DFT code (193 atoms): 493 s on 60 vCPUs (AMD EPYC).", "r²SCAN+rVV10 single point of a slab in our DFT code, 2 runs (88 to 105 atoms): 67 to 110 s each on 16 vCPUs (AMD EPYC).", "HSE06 band edges of Ca₃BiN, at listed points and over the zone, in our DFT code (5 atoms): 8 s on 16 vCPUs (AMD EPYC).", "HSE06 band edges of Ca₃BiN over the zone, without and with spin–orbit coupling, each started from r²SCAN, in our DFT code (5 atoms): 58 s on 16 vCPUs (Intel Xeon).", "HSE06 band edges of CdSe, at listed points and over the zone, in our DFT code (4 atoms): 12 s on 16 vCPUs (Intel Xeon)."]}